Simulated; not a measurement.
{"series": "Local modes of C_O in α-Al₂O₃, by charge", "what_changes": "the charge", "about": "These values are gathered from the members' own records, and the series may have further members that aren't given here. A pair of members is compared in the methods that have both. The methods disagree on it if two put it in opposite orders, each by more than any stated margin, and it's otherwise too close to tell if one is within that margin. Signs are counted likewise. A percentage is null where the mean size is within the margin. Agreement between methods doesn't show that they're right.", "quantities": [{"quantity": "the harmonic wavenumber of the highest local vibrational mode of the defect's light atoms and their neighbours, in cm⁻¹", "methods_and_checks": ["Plane-wave PAW DFT in VASP, by finite displacements, in cells of 64 to 224 sites. Each method relaxes the defect itself, on one fixed lattice. A mode counts as local only outside the host's phonon bands, so a defect with none may still vibrate faster than one whose mode lies in a gap between them. Another method's value is for the mode that is highest in r²SCAN, though it may not be that method's own highest. It's r²SCAN's value times their ratio, which may be from a smaller cell or fewer k-points. A small v is a vacancy. For modes of heavier atoms, r²SCAN passed a check against 45 measured lines in semiconductors, with none in an oxide. It found no mode for one. Its harmonic values of the rest were 2.0% off on average and 9% at worst, and its changes between defects in one host were 8% off, with the right sign in 269 of the 270 that were over 3%. HSE06 was about 2% off, and PBEsol and RPBE 3 to 4% too low."], "members": [{"member": "-2", "note": "In r²SCAN it lies 16% above the host's phonon bands. The light atom with the largest share is C (81%), which is nearest to Al at 1.87 Å and Al at 1.89 Å.", "r²SCAN": 1016.0, "HSE06": 1012.0, "PBEsol": 998.0, "RPBE": 1009.0}, {"member": "-1", "note": "In r²SCAN it lies 12% above the host's phonon bands. The light atom with the largest share is C (78%), which is nearest to Al at 1.88 Å and Al at 1.88 Å.", "r²SCAN": 983.0, "HSE06": 978.0, "PBEsol": 969.0, "RPBE": 984.0}, {"member": "0", "note": "In r²SCAN it lies 4% above the host's phonon bands, but so near them that the longest longitudinal optical waves, which the cell lacks, may reach it. The light atom with the largest share is C (70%), which is nearest to Al at 1.93 Å and Al at 1.93 Å.", "r²SCAN": 910.0, "HSE06": 907.0, "PBEsol": 899.0, "RPBE": 912.0}, {"member": "+2", "note": "In r²SCAN it lies 4% above the host's phonon bands, but so near them that the longest longitudinal optical waves, which the cell lacks, may reach it. The light atom with the largest share is C (65%), which is nearest to O at 1.54 Å and O at 1.60 Å.", "r²SCAN": 910.0, "HSE06": 942.0, "PBEsol": 904.0, "RPBE": 899.0}, {"member": "+3", "note": "In r²SCAN it lies 18% above the host's phonon bands. The light atom with the largest share is C (64%), which is nearest to O at 1.42 Å and O at 1.45 Å.", "r²SCAN": 1035.0, "HSE06": 1092.0, "PBEsol": 1027.0, "RPBE": 1009.0}], "agreement": {"margin": 10.0, "all methods": {"on_each_member's_sign": {"agree": 5, "disagree": 0}, "on_each_pair's_order": {"agree": 8, "disagree": 1, "too_close_to_tell": 1}}, "HSE06 against r²SCAN": {"on_each_member's_sign": {"agree": 5, "disagree": 0}, "on_each_pair's_order": {"agree": 9, "disagree": 0, "too_close_to_tell": 1}, "mean_difference": 15.4, "mean_absolute_difference_as_percent_of_the_mean_size": 2.1, "mean_absolute_difference_in_changes_between_members_as_percent_of_their_mean_size": 44.9}, "PBEsol against r²SCAN": {"on_each_member's_sign": {"agree": 5, "disagree": 0}, "on_each_pair's_order": {"agree": 9, "disagree": 0, "too_close_to_tell": 1}, "mean_difference": -11.4, "mean_absolute_difference_as_percent_of_the_mean_size": 1.2, "mean_absolute_difference_in_changes_between_members_as_percent_of_their_mean_size": 8.4}, "RPBE against r²SCAN": {"on_each_member's_sign": {"agree": 5, "disagree": 0}, "on_each_pair's_order": {"agree": 8, "disagree": 0, "too_close_to_tell": 2}, "mean_difference": -8.2, "mean_absolute_difference_as_percent_of_the_mean_size": 1.0, "mean_absolute_difference_in_changes_between_members_as_percent_of_their_mean_size": 19.1}}}]}